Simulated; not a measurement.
{"formula": "Ra2YBiO6", "space_group": "Fm-3m", "property": "Bader charges", "method": {"name": "r²SCAN, with Bader's analysis of the density", "program": "our DFT code", "known_error": "In our tests on over 100 crystals, our DFT code's and VASP's mean charges of an element differed by 0.01 e in the median, and by about 0.3 e at most, in perchlorates, where our DFT code's match a calculation with all the electrons."}, "notes": ["A Bader charge is not an oxidation state: in a salt it's usually smaller, and in an alloy it also counts how the atoms share the space.", "Our own script averages the atoms' charges, and gives any maximum of the density on a bond between two like atoms of a non-metal or metalloid to those atoms.", "The values leave out spin–orbit coupling.", "The remaining notes are on the crystal's structure and ground state.", "Nearly all the compounds of Ra from which the hull is built are copies of like elements' compounds, so a missing competing phase is likelier than usual.", "The gap in r²SCAN is typically 20 to 30% too narrow, by our tests."], "values": {"mean_charges_e": {"Ra": 1.62, "Y": 2.21, "Bi": 2.59, "O": -1.34}, "mean_basin_volumes_Å3": {"Ra": 26.3, "Y": 11.9, "Bi": 12.1, "O": 14.5}}, "structure": {"cell": {"a": 8.685}, "sites": [["Ra", "8c", 0.25, 0.25, 0.25], ["Y", "4a", 0, 0, 0], ["Bi", "4b", 0.5, 0.5, 0.5], ["O", "24e", 0.2574, 0, 0]], "relaxed_in": "r²SCAN", "starting_structure": "a guess, made by putting other elements into another crystal's structure, with its cell estimated from like compounds, by learned potentials and a fit to DFT's volumes"}, "ground_state": {"method": "r²SCAN", "program": "our DFT code", "energy_above_hull_meV_per_atom": 0, "magnetic_order": "none"}, "notes_on_the_results": {"notes": ["The remaining notes are on the crystal's structure and ground state.", "The crystal's relaxation began in space group R-3 with 10 atoms in the primitive cell, and ended within 0.03 Å of the higher symmetry of space group Fm-3m."]}, "run_times": {"this_property": ["Our DFT code, r²SCAN single point with Bader charges (10 atoms, 6×6×6 k-mesh): 29 s on 4 vCPUs (Intel Xeon)."]}}